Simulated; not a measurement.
{"formula": "Ra2PbO4", "space_group": "I4/mmm", "property": "effective masses", "method": {"name": "r²SCAN without spin–orbit coupling or phonons, as the bare bands' conductivity masses, averaged over each edge's carriers at 300 K", "program": "The DFT code and BoltzTraP2 26.3.1", "known_error": "In our tests against HSE06 with spin–orbit coupling, r²SCAN's mean masses were 8% off for the electrons of 12 semiconductors and 13% off for the holes of nine, which were mostly too light."}, "notes": ["A carrier's mass is the harmonic mean over directions.", "The distance to the next band is the least at one k-point, among the states within 0.1 eV of the edge.", "Spin–orbit coupling on its heavy atoms can change the masses markedly.", "Coordinates of k are in the reciprocal axes of the conventional cell.", "The remaining notes are on the crystal's structure and ground state.", "Rough estimates, from structures that learned potentials relaxed, put some other structures of this formula higher, and DFT didn't calculate them.", "Nearly all the compounds of Ra from which the hull is built are copies of like elements' compounds, so a missing competing phase is likelier than usual.", "The gap in r²SCAN is typically 20 to 30% too narrow, by our tests."], "values": {"electron_mass_mₑ": 0.41, "electron_masses_by_direction_mₑ": {"in the ab plane": 0.45, "along c": 0.34}, "electron_density_of_states_mass_mₑ": 0.4, "effective_density_of_conduction_states_at_300_K_per_cm3": 6.3e+18, "conduction_bottom_at": "Γ", "distance_to_the_next_conduction_band_eV": 3.01, "hole_mass_mₑ": 1.7, "hole_masses_by_direction_mₑ": {"in the ab plane": 2.4, "along c": 1.1}, "hole_density_of_states_mass_mₑ": 4.9, "effective_density_of_valence_states_at_300_K_per_cm3": 2.8e+20, "valence_top_at": "zone-boundary point k = (0.5, 0.5, 0)", "distance_to_the_next_valence_band_eV": 0.05}, "structure": {"cell": {"a": 4.38, "c": 13.673}, "sites": [["Ra", "4e", 0, 0, 0.3558], ["Pb", "2a", 0, 0, 0], ["O", "4c", 0, 0.5, 0], ["O", "4e", 0, 0, 0.1579]], "relaxed_in": "r²SCAN", "starting_structure": "a guess, made by putting other elements into another crystal's structure, with its cell estimated from like compounds, by learned potentials and a fit to DFT's volumes"}, "ground_state": {"method": "r²SCAN", "program": "dft", "energy_above_hull_meV_per_atom": 0, "magnetic_order": "none"}, "run_times": {"this_property": ["r²SCAN single point with band energies, 4 runs (7 atoms, 64 k-points): from 8 s (bands at 48 k-points) to 28 s (bands at 252 k-points) on 4 vCPUs, summing to 69 s.", "r²SCAN single point with band energies, 2 runs (7 atoms, 64 k-points, bands at 320 k-points): 6 to 7 s each on 16 vCPUs (AMD EPYC).", "BoltzTraP2, band interpolation and Boltzmann transport (7 atoms, 5 bands, 560 irreducible k-points): 34 s on 4 vCPUs (AMD EPYC).", "Together these used 10 vCPU-minutes."]}}